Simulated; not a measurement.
{"material": "Im-3m Nb(110) on P6₃/mmc BaNiO₃(11-20)", "family": "metals on semiconductors and insulators", "design": {"substrate": "BaNiO3", "film": "Nb", "fit": 1}, "method": "One abrupt interface between two stoichiometric slabs in vacuum, at 0 K, with the film strained to the substrate. Indices are on the axes of each space group's standard setting. Each crystal was relaxed beforehand in r²SCAN+rVV10 in VASP. The learned potential PET-MAD ranked its faces and endings, and with D3 chose the arrangement, and but for magnetic metals and some other magnets set the film's thinning and inner displacements and each slab's far face, which DFT holds as they are. r²SCAN+rVV10 in our DFT code (PAW, 480 eV, dipole correction) relaxed up to 6 Å on each side of the interface, and the same atoms of each slab alone, for up to three pairs of endings. The values are those of the pair with the highest work of separation less the cost of its two cuts, which is the potential's less what the bare slabs gain in DFT. Band edges are those of the unstrained bulk crystals in HSE06, plus any spin–orbit shift from r²SCAN in VASP, lined up by the atoms' potentials in each slab's middle, and followed to the interface along any field there.", "check_against_measurements": {"summary": "The barriers were compared with published measurements on 249 pairs, whatever face was measured and with a pair's two barriers related by its measured gap, and were 0.45 eV off for electrons and 0.53 for holes (root mean square), with the largest misses on wide gaps. Their differences between two substrates under one metal beat predicting none, though for electrons only narrowly without the gaps of over 5 eV, but those between two metals on one substrate didn't: they were 0.44 eV off against 0.38, though 70% of those measured at 0.2 eV or more had the right sign. The works were compared with those of 62 pairs, mostly from liquid drops on ceramics or glass and then raised by 28% (the median by which the solid metals' calculated surface energies exceed their liquids' measured surface tensions), and were 0.76 J/m² too high on average, most of all on nitrides, SiC and diamond, and their differences were worse than predicting none (1.04 against 0.54 J/m²). The dipole is unchecked. Where two metals' barriers were calculated to differ by 0.65 eV or more, the measured difference was typically a third of that, so a ranking of metals is the calculation's, and may not hold in real contacts. The 25 electron barriers that were calculated at 0.6 eV or less, with 1.5 eV or more for holes, were 0.5 eV too low on average. About a fifth of the library was added after this comparison: most of its magnets, ordered alloys and semimetals, every crystal of over 24 atoms, and those with Pr, Nd or a noble gas. Eleven electron barriers with those metals, seven of them Cr's, were then 0.77 eV off, or 0.43 without Cr on BN, which was 2.2 eV too low. Three more were stopped unfinished.", "properties": {"electron barrier": {"bar": "missed, with an error in a change of substrate of 0.63 eV, against a bar of 0.40 and 1.31 for predicting no change", "least_change_taken_as_resolved": "0.65 eV"}, "hole barrier": {"bar": "missed, with an error in a change of substrate of 0.80 eV, against a bar of 0.40 and 1.71 for predicting no change", "least_change_taken_as_resolved": "0.8 eV"}}, "failed": {"a barrier's change between two metals on one substrate": "an error of 0.44 eV, against a bar of 0.40 and 0.38 for predicting no change", "work of separation": "an error in a change of 1.04 J/m², against a bar of 0.45 and 0.54 for predicting no change"}}, "known_limit": "Against measurements of liquid metals on crystals with a gap, this method's works of separation did worse than predicting no change. They are those of ideal, clean faces, and can be many times the measured ones, above all on diamond, SiC and nitrides.", "warnings": ["Nothing tests how far the two crystals would react in time, or whether this interface could be grown. Other faces, endings or oxygen contents can give very different values."], "caution": "Some of these results are doubtful; see the notes after them.", "substrate": {"formula": "BaNiO3", "space_group": "P6_3/mmc", "lattice_lengths_A": [5.616, 5.616, 4.764], "face": "(11-20)", "cells_in_the_ending": 1, "outer_planes_before_relaxing": "O₂, Ba₂Ni₂O₂ at 1.2 Å, O₂ at 2.5 Å, O₂ at 2.8 Å", "on_the_relaxed_bare_face": "each element's outermost atom lies at a depth of 0.0 Å for O, 1.2 Å for Ni and 1.2 Å for Ba", "hse06_gap_eV": 3.2, "r2scan_rvv10_gap_without_spin_orbit_coupling_eV": 1.62, "spin_orbit_coupling_included": true, "bare_ionisation_energy_eV": 7.12, "bare_electron_affinity_eV": 3.93}, "film": {"formula": "Nb", "space_group": "Im-3m", "lattice_lengths_A": [3.294, 3.294, 3.294], "face": "(110)", "cells_in_the_ending": 1, "outer_planes_before_relaxing": "Nb, Nb at 2.3 Å", "note": "The lattice lengths are the unstrained crystal's, and the bare levels the strained film's.", "bare_work_function_eV": 4.69}, "fit": "6 cells of Nb(110) on 1 of BaNiO₃(11-20), with [1-10] along [0001], in 46.3 Å² and 110 atoms; the film is strained by +2.2% and −1.6% in the plane and −0.8% along its normal", "values": {"electron_barrier_eV": 0.39, "hole_barrier_eV": 2.81, "work_of_separation_J_per_m2": 4.83, "shortest_distance_across_A": 2.04, "interface_dipole_eV": 0.37}, "standard_errors": {"electron_barrier_eV": 0.2, "hole_barrier_eV": 0.2, "interface_dipole_eV": 0.2}, "definitions": {"electron_barrier_eV": "The substrate's conduction edge less the Fermi level.", "hole_barrier_eV": "The Fermi level less the substrate's valence edge.", "work_of_separation_J_per_m2": "The energy to part the interface into two relaxed slabs, with the film still strained.", "shortest_distance_across_A": "The shortest distance between an atom of the substrate and one of the film.", "interface_dipole_eV": "How far joining raises the film's levels against the substrate's, from where a common vacuum level puts them.", "standard_errors": "Rough allowances for tied endings, a field in a slab, charge in r²SCAN's bands or a semimetal's gap on the k-mesh. They aren't statistical, and leave out the method's own error."}, "search": ["the learned potential PET-MAD, with D3's dispersion, relaxed 32 placings, and has a work of separation of 5.20 J/m² for this one", "BaNiO₃ ends, before relaxing and in one cell of its face, in O₂, Ba₂Ni₂O₂ at 1.2 Å, O₂ at 2.5 Å, O₂ at 2.8 Å"], "other_endings": [], "bonding": "shortest distance across 2.04 Å (Nb–O, the film's atom first); contacts within 1.17 times their covalent radii and 0.7 Å of both atoms' shortest: Nb–O 25.9 per nm² at 2.04–2.24 Å", "structure": {"cell_A": [[4.764, 0.0, 0.0], [0.0, 9.726, 0.0], [0.0, 0.0, 46.08]], "symbols": "O O Ba Ba Ni Ni O O O O O O Ba Ba Ni Ni O O O O O O Ba Ba Ni Ni O O O O O O Ba Ba Ni Ni O O O O O O Ba Ba Ni Ni O O O O O O Ba Ba Ni Ni O O O O O O Ba Ba Ni Ni O O O O O O Ba Ba Ni Ni O O O O Nb Nb Nb Nb Nb Nb Nb Nb Nb Nb Nb Nb Nb Nb Nb Nb Nb Nb Nb Nb Nb Nb Nb Nb Nb Nb Nb Nb Nb Nb", "substrate_atoms": 80, "positions_from_the_learned_potential_A": [[1.18, 9.01, 6.51], [3.56, 0.71, 6.51], [1.19, 6.75, 7.75], [3.56, 2.98, 7.75], [2.37, 0.0, 7.68], [4.75, 0.0, 7.68], [3.56, 8.26, 7.72], [1.18, 1.46, 7.72], [3.56, 0.74, 8.98], [1.18, 8.98, 8.98], [1.19, 4.15, 9.08], [3.57, 5.58, 9.08], [1.18, 1.58, 10.5], [3.57, 8.14, 10.5], [2.38, 4.86, 10.36], [0.0, 4.86, 10.36], [3.57, 3.42, 10.38], [1.19, 6.31, 10.38], [3.57, 5.57, 11.61], [1.19, 4.16, 11.61], [1.19, 9.01, 12.04], [3.57, 0.72, 12.04], [1.19, 6.48, 13.28], [3.57, 3.24, 13.28], [2.38, 0.0, 13.28], [0.0, 0.0, 13.28], [3.57, 8.28, 13.28], [1.19, 1.44, 13.28], [3.57, 0.72, 14.53], [1.19, 9.01, 14.53], [1.19, 4.14, 14.84], [3.57, 5.58, 14.84], [1.19, 1.62, 16.09], [3.57, 8.11, 16.09], [2.38, 4.86, 16.09], [0.0, 4.86, 16.09], [3.57, 3.42, 16.09], [1.19, 6.31, 16.09], [3.57, 5.58, 17.34], [1.19, 4.14, 17.34], [1.19, 9.01, 17.65], [3.57, 0.72, 17.65], [1.19, 6.48, 18.9], [3.57, 3.24, 18.9], [2.38, 0.0, 18.9], [0.0, 0.0, 18.9], [3.57, 8.28, 18.9], [1.19, 1.44, 18.9], [3.57, 0.72, 20.15], [1.19, 9.01, 20.15], [1.19, 4.14, 20.46], [3.57, 5.58, 20.46], [1.19, 1.62, 21.71], [3.57, 8.11, 21.71], [2.38, 4.86, 21.71], [0.0, 4.86, 21.71], [3.57, 3.42, 21.71], [1.19, 6.31, 21.71], [3.57, 5.58, 22.96], [1.19, 4.14, 22.96], [1.14, 9.0, 23.37], [3.52, 0.72, 23.36], [1.18, 6.44, 24.4], [3.56, 3.28, 24.4], [2.33, 0.0, 24.6], [4.71, 9.72, 24.6], [3.52, 8.28, 24.58], [1.14, 1.45, 24.58], [3.52, 0.77, 25.91], [1.14, 8.96, 25.91], [0.78, 4.18, 26.25], [3.16, 5.55, 26.26], [1.08, 1.66, 27.15], [3.45, 8.07, 27.15], [2.13, 4.63, 27.43], [4.52, 5.08, 27.42], [4.17, 2.31, 29.26], [1.78, 7.4, 29.26], [4.15, 5.79, 29.12], [1.78, 3.92, 29.13], [1.06, 5.65, 39.57], [1.06, 7.28, 37.37], [1.06, 5.66, 35.04], [1.07, 7.28, 32.72], [1.15, 5.66, 30.29], [3.45, 7.27, 39.57], [3.45, 8.9, 37.37], [3.45, 7.28, 35.04], [3.43, 8.91, 32.78], [3.5, 7.25, 30.52], [1.06, 8.89, 39.57], [1.06, 0.79, 37.37], [1.06, 8.9, 35.04], [1.05, 0.78, 32.77], [1.06, 8.85, 30.46], [3.45, 0.79, 39.57], [3.45, 2.41, 37.37], [3.45, 0.79, 35.04], [3.46, 2.41, 32.72], [3.45, 0.86, 30.45], [1.06, 2.41, 39.57], [1.06, 4.03, 37.37], [1.06, 2.41, 35.04], [1.09, 4.05, 32.69], [1.12, 2.45, 30.52], [3.45, 4.03, 39.57], [3.45, 5.66, 37.37], [3.45, 4.04, 35.04], [3.47, 5.64, 32.69], [3.54, 4.04, 30.3]], "relaxed_positions_A": [[1.18, 9.01, 6.51], [3.56, 0.71, 6.51], [1.19, 6.75, 7.75], [3.56, 2.98, 7.75], [2.37, 0.0, 7.68], [4.75, 0.0, 7.68], [3.56, 8.26, 7.72], [1.18, 1.46, 7.72], [3.56, 0.74, 8.98], [1.18, 8.98, 8.98], [1.19, 4.15, 9.08], [3.57, 5.58, 9.08], [1.18, 1.58, 10.5], [3.57, 8.14, 10.5], [2.38, 4.86, 10.36], [0.0, 4.86, 10.36], [3.57, 3.42, 10.38], [1.19, 6.31, 10.38], [3.57, 5.57, 11.61], [1.19, 4.16, 11.61], [1.19, 9.01, 12.04], [3.57, 0.72, 12.04], [1.19, 6.48, 13.28], [3.57, 3.24, 13.28], [2.38, 0.0, 13.28], [0.0, 0.0, 13.28], [3.57, 8.28, 13.28], [1.19, 1.44, 13.28], [3.57, 0.72, 14.53], [1.19, 9.01, 14.53], [1.19, 4.14, 14.84], [3.57, 5.58, 14.84], [1.19, 1.62, 16.09], [3.57, 8.11, 16.09], [2.38, 4.86, 16.09], [0.0, 4.86, 16.09], [3.57, 3.42, 16.09], [1.19, 6.31, 16.09], [3.57, 5.58, 17.34], [1.19, 4.14, 17.34], [1.19, 9.01, 17.65], [3.57, 0.72, 17.65], [1.19, 6.48, 18.9], [3.57, 3.24, 18.9], [2.38, 0.0, 18.9], [0.0, 0.0, 18.9], [3.57, 8.28, 18.9], [1.19, 1.44, 18.9], [3.57, 0.72, 20.15], [1.19, 9.01, 20.15], [1.19, 4.14, 20.46], [3.57, 5.58, 20.46], [1.19, 1.62, 21.71], [3.57, 8.11, 21.71], [2.38, 4.86, 21.71], [0.0, 4.86, 21.71], [3.57, 3.42, 21.71], [1.19, 6.31, 21.71], [3.57, 5.58, 22.96], [1.19, 4.14, 22.96], [1.11, 8.98, 23.29], [3.49, 0.75, 23.29], [1.16, 6.46, 24.43], [3.54, 3.26, 24.43], [2.3, 0.0, 24.54], [4.68, 9.72, 24.54], [3.48, 8.29, 24.52], [1.1, 1.44, 24.52], [3.48, 0.79, 25.87], [1.1, 8.94, 25.87], [0.86, 4.15, 26.21], [3.24, 5.58, 26.22], [1.02, 1.64, 27.11], [3.4, 8.08, 27.11], [2.2, 4.67, 27.39], [4.58, 5.05, 27.39], [4.17, 2.3, 29.2], [1.79, 7.41, 29.2], [4.18, 5.8, 29.07], [1.8, 3.91, 29.07], [1.07, 5.66, 39.53], [1.07, 7.28, 37.33], [1.07, 5.66, 35.0], [1.1, 7.27, 32.72], [1.16, 5.68, 30.3], [3.45, 7.28, 39.53], [3.45, 8.9, 37.33], [3.45, 7.29, 35.0], [3.46, 8.92, 32.76], [3.52, 7.25, 30.48], [1.07, 8.9, 39.53], [1.07, 0.8, 37.33], [1.07, 8.91, 35.0], [1.08, 0.79, 32.76], [1.1, 8.85, 30.46], [3.45, 0.8, 39.53], [3.45, 2.42, 37.33], [3.45, 0.8, 35.0], [3.48, 2.43, 32.72], [3.48, 0.86, 30.46], [1.07, 2.42, 39.53], [1.07, 4.04, 37.33], [1.07, 2.42, 35.0], [1.12, 4.06, 32.68], [1.14, 2.46, 30.48], [3.45, 4.04, 39.53], [3.45, 5.66, 37.33], [3.45, 4.04, 35.0], [3.5, 5.65, 32.68], [3.55, 4.03, 30.3]], "largest_force_eV_per_A": 0.067}, "notes_on_the_results": {"warnings": ["Alone, the slab of BaNiO₃ has states deep in its gap, as a face that isn't fully reconstructed does. Its bare levels, the dipole and the work may therefore be far from a real surface's, and so may the line-up where the crystals hardly bond.", "The Fermi level has reached r²SCAN's own conduction band, whose carriers hold it back, so the barriers are less sure. The edges are read just behind the relaxed atoms.", "The joined cell has rearranged, moving an atom of O in BaNiO₃ by 2.3 Å, and another search could end elsewhere.", "The crystals have begun to react or mix, and the values include that. These atoms have lost at least half of their shortest bonds to their own crystal, and are bonded to the other: 2 Ni of BaNiO₃ (from O to Nb) and 4 O of BaNiO₃ (from Ni to Nb)."]}, "run_times": ["structure search with the learned potential PET-MAD and D3 (110 atoms): 185 s on 16 vCPUs (AMD EPYC).", "r²SCAN+rVV10 potentials and edges of a bulk crystal in our DFT code (10 atoms): 5 s on 16 vCPUs (AMD EPYC).", "HSE06 band edges of a bulk crystal in our DFT code (10 atoms): 9 s on 16 vCPUs (AMD EPYC).", "r²SCAN+rVV10 relaxation of a slab in our DFT code, 3 runs (30 to 110 atoms): 37 to 562 s each on 16 vCPUs (Intel Xeon).", "r²SCAN+rVV10 single point of a slab in our DFT code, 3 runs (30 to 110 atoms): 62 to 682 s each on 16 vCPUs (Intel Xeon)."]}